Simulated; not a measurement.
{"film": "amorphous InGaZnO₄ (cooled at 3 K/ps)", "defect": "one added O", "series": "Added O atoms in amorphous InGaZnO₄ (cooled at 3 K/ps), from site to site", "method": "Plane-wave PAW DFT in our DFT code, at the one k-point (¼, ¼, ¼) and at the film's own fixed lattice. r²SCAN found the structures, with the middle of a smooth cutoff at 330 eV in the searches and then at 540 eV. HSE06, DD-PBE0 and HISS are single points at those structures, at 510 eV. DD-PBE0 has 1/ε∞ = 0.275 of exact exchange, by the film's calculated ε∞, and HISS is a double range-separated hybrid. An even number of electrons was relaxed without spin, and then tested for a lower magnetic state in r²SCAN, but in the hybrids only at a peroxide's saddles with a narrow gap. \"HSE06, relaxed\" is no single point, but has each structure converged again in HSE06. At each charge DFT relaxed starting structures about the site. Where a first round of those gave a form of the wanted sort, with an even number of electrons, a learned potential proposed more. The lowest form of that sort was taken, which needn't be the lowest in the cell. Where hops were searched, it then settled, step by step, into any lower minimum that it reaches with its charge kept, either over less than 0.2 eV or, if that minimum is no hop away, by a way no higher than its lowest hop. The film wasn't annealed about it. At −2 the added O is an oxide ion like the rest, and is taken to be the one that is left over when all O are matched to the perfect film's sites by the least movement. At 0 two O are bonded, as a peroxide. The first starts lay within about 3.5 Å of the chosen O, and were followed wherever they relaxed to. The charge −1, which has one hole within 4.2 Å of the added O, was searched from their forms. A single hole counts as trapped if two atoms have at least 0.45 of its spin in r²SCAN, by Hirshfeld's moments. r²SCAN tends to spread a hole, and to distort the film too little about it. It may find none where a hybrid would, and the hybrids' single points may bind one too weakly. That, or a missed form, would make the correlation energy U too low. So a hole was also relaxed in HSE06 directly, with the metals pushed back from one O near the defect, and the spin set there. It began from r²SCAN's lowest minimum, or from the form with no hole, and r²SCAN's starts may include its result. In \"HSE06, relaxed\", levels and comparisons between sites take the lower of the two forms, unless that hole went over 4.2 Å away. Where it's over 0.1 eV the lower, those comparisons leave out the other methods' values that involve this charge, as a film's means always do. They leave out those values in every method where HSE06's hole didn't stay at the defect, and r²SCAN's lies over 0.2 eV above one that spread or went elsewhere. A hop moves the defect by over 1.5 Å, or changes which anions are bonded to each other. It keeps its charge all the way, and in r²SCAN has a barrier back of at least 0.15 eV. Ways on which the charge leaves for a band weren't aimed at, and don't count. An oxide ion often moves by pushing on the next, so any O within 3 Å of it may make that move. But where the spare's own place moves no more than 1.5 Å, it's called a rearrangement, and isn't ranked among the ion's hops. A peroxide's paths were searched without spin, so a lower one on which its two holes part would be missed. A hop's barrier is r²SCAN's highest saddle over the start, with no zero-point energy or correction for images. Where it has several, those within 0.1 eV of that one were tested too, and some lower ones, as where its prefactor is large. So was every saddle at which a peroxide's bond is over 1.6 Å long, or shared with a third O, as the hybrids raise those. Its rate adds the waiting time over any of them that lengthens the wait by a quarter or more in some method. An untested one may still be the slowest. A rate is along that one way, and counts no time in any minimum but the start. A hop's end may fall further. A single hop may be undone, so these aren't the activation energies of diffusion. Climbing-image nudged elastic bands (NEBs) ran towards the likeliest neighbouring minima. A saddle was sought at each hump, and any that converged was relaxed down both sides, until saddles, or NEBs with no hump, joined the two ends, or a few rounds had run. The lowest hops found are given, with each sort of end in turn. Rates are from harmonic transition-state theory with quantum modes and no thermal expansion, times Skodje and Truhlar's tunnelling factor for a parabolic barrier. A prefactor is one saddle's rate divided by exp(−barrier/kT), so it includes the zero-point energy, which the barrier leaves out. Every method's rate has r²SCAN's prefactor, in which any other mode within 15 cm⁻¹ of zero counts as 15. The modes are the whole cell's, at the lower cutoff. Structures and charges are r²SCAN's. A way that was still unjoined after a few rounds of NEBs was dropped, unless those put it under every joined hop, in which case more were run. In, Ga and Zn count as bonded to O, F or N within 2.65, 2.35 and 2.5 Å, and to Cl within 0.35 more. Two anions are bonded within 2.1 Å, or 2.3 with Cl. A metal's count of O leaves out an added O₂. Its bond to O is broken or made if it passes that length by 0.15 Å on both sides.", "film's_making": "The film is modelled by 8 cubic, periodic and stoichiometric cells of 168 atoms, with no surface and no hydrogen of their own. A learned potential cooled each from a melt, at 3 K/ps from 1,900 to 700 K, at no pressure. r²SCAN relaxed the cells to zero pressure, though a cube keeps a shear stress of about 1 GPa, and aged them: it put a vacancy (neutral, and +2) or a proton at each O, or a hydride beside each metal atom, relaxed, undid that and relaxed again, and kept any form that was over 0.04 eV lower with no O–O or metal–metal bond. A wider search can still find lower ones. A sputtered or ALD film isn't made so, and its structure may differ.", "known_errors": "At 14 sites of seven such defects in two compositions, r²SCAN's search was repeated with about twice the starts and paths. Two, of F and Cl in an O's place, found lower starts and hadn't ended. Of the others' 14 lowest barriers, eight stayed within 0.05 eV, and six fell, by 3 to 23%, so a lower hop is often missed. Converged again in cells four times as large, in r²SCAN at the lower cutoff, 13 barriers moved by 0.06 eV (root mean square; 4% of their mean), and one of them by about 20%. Another, which moves 26 atoms, didn't converge there. At the same structures, 94 r²SCAN barriers, none of them O₂'s, differed in VASP by 0.05 eV (root mean square; 4% of their mean), and the oxide ion's by 9%. Against the RPA at the same structures, 131 barriers of F, Cl, N₂ and the oxide ion differed by 8% in r²SCAN, 4% in HSE06, 5% in DD-PBE0 and 14% in HISS (root mean squares, over their mean of 1.3 eV). But 31 of a peroxide were on average 5% under the RPA's in r²SCAN, and 28% over it in HSE06, 33% in DD-PBE0 and 55% in HISS. These defects' prefactors weren't tested, and nor was the harmonic approximation.", "lab_check": "We know of no measured barrier or rate that is surely this defect's, so these values are unchecked.", "cell": {"atoms": "In24 Ga24 Zn24 O96", "side_Å": 12.85, "film's_density_g/cm³": 5.88}, "site": "cell 3, site 72, an O that was chosen at random, apart from its cell's others", "charges": [{"charge": "−2", "start": {"it_is": "an oxide ion", "its_anions": [{"atom": "O", "its_metals_(and_how_many_O_each_has)": "In at 2.11 Å (6 O), Ga at 2.15 Å (5 O), In at 2.23 Å (6 O), In at 2.33 Å (6 O)", "Bader_charge_e": -1.28}]}, "other_charges'_lowest_forms,_with_electrons_at_the_conduction_edge": {"0": {"away_Å": 5.0, "over_this_start,_with_that_move_but_no_barrier_eV": {"r²SCAN": 1.58, "HSE06": 1.97, "DD-PBE0": 2.82, "HISS": 3.14, "HSE06, relaxed": 2.02}}, "−1": {"away_Å": 0.4, "over_this_start,_with_that_move_but_no_barrier_eV": {"r²SCAN": 0.63, "HSE06": 0.94, "DD-PBE0": 1.34, "HISS": 1.38, "HSE06, relaxed": 0.97}}}, "search": "22 relaxations at neighbouring places, 21 NEBs and 21 saddles, some of which may be the same", "hops": [{"hop": "the spare oxide ion moves on", "the_spare's_place_moves,_whichever_O_takes_it,_by_Å": 3.53, "saddles_on_the_way": 2, "film's_change": {"furthest_move": "O by 1.62 Å", "move_over_0.5_Å": "4 O, 2 Zn and 1 Ga", "bonds_broken": "1 In–O, 2 Ga–O and 1 Zn–O", "bonds_made": "1 Ga–O and 3 Zn–O"}, "saddle": {"its_unstable_mode_moves_most": "Ga", "moving_O's_metals": "Zn at 1.86 Å (4 O), Zn at 1.88 Å (4 O), In at 2.09 Å (6 O)", "atoms_within_3.5_Å_of_the_moving_O_xyz": "O 0.00 0.00 0.00; Zn 0.92 -0.39 1.57; Zn -1.18 1.45 -0.23; In 0.61 -0.10 -2.00; O 2.03 -1.47 -1.17; O -0.55 1.94 -2.05; O -0.61 -1.88 -2.11; Ga -2.21 -1.36 -1.29; O -2.73 0.46 -1.04; O -0.73 -1.21 2.66; O -0.85 2.70 1.19; O 0.98 1.09 2.88; O -2.46 -2.14 0.34; Ga -2.39 -1.27 1.92; O 1.87 -1.94 2.18", "imaginary_wavenumber_cm⁻¹": 95}, "end": {"it_is": "an oxide ion", "its_anions": [{"atom": "O", "its_metals_(and_how_many_O_each_has)": "Ga at 1.86 Å (4 O), In at 2.08 Å (5 O), In at 2.41 Å (6 O)", "Bader_charge_e": -1.29}]}, "end_over_the_start_eV": {"r²SCAN": 0.02, "HSE06": -0.04, "DD-PBE0": -0.03, "HISS": 0.02, "HSE06, relaxed": -0.09}, "barrier_eV": {"r²SCAN": 0.24, "HSE06": 0.26, "DD-PBE0": 0.26, "HISS": 0.31, "HSE06, relaxed": 0.26}, "barrier's_range_across_methods": {"eV": 0.07, "percent_of_their_mean": 26}, "zero-point_change_eV": -0.02, "other_saddles_that_slow_it": [{"over_r²SCAN's_highest_eV": {"r²SCAN": -0.01, "HSE06": -0.02, "DD-PBE0": -0.03, "HISS": -0.01}, "imaginary_wavenumber_cm⁻¹": 64, "zero-point_change_eV": -0.02, "prefactor_THz": {"100 °C": 2.9, "250 °C": 2.7, "400 °C": 2.6}}], "rates": {"100 °C": {"prefactor_THz": 1.7, "log10_of_the_rate_per_second": {"r²SCAN": 8.8, "HSE06": 8.7, "DD-PBE0": 8.6, "HISS": 7.9, "HSE06, relaxed": 8.7}, "range_in_decades": 0.9}, "250 °C": {"prefactor_THz": 1.7, "log10_of_the_rate_per_second": {"r²SCAN": 9.7, "HSE06": 9.6, "DD-PBE0": 9.6, "HISS": 9.1, "HSE06, relaxed": 9.6}, "range_in_decades": 0.6}, "400 °C": {"prefactor_THz": 1.6, "log10_of_the_rate_per_second": {"r²SCAN": 10.2, "HSE06": 10.1, "DD-PBE0": 10.1, "HISS": 9.7, "HSE06, relaxed": 10.1}, "range_in_decades": 0.5}}, "notes": ["Its rates count the other saddle given too, while the barrier and the prefactor beside them are those of r²SCAN's highest alone. A height over it is from single points at both saddles, as the search left them, with spin tested only at a narrow gap. Relaxed HSE06 takes HSE06's."]}, {"hop": "the spare oxide ion moves on", "the_spare's_place_moves,_whichever_O_takes_it,_by_Å": 1.7, "saddles_on_the_way": 2, "film's_change": {"furthest_move": "O by 1.70 Å", "move_over_0.5_Å": "8 O, 1 In, 1 Ga and 1 Zn", "bonds_broken": "3 In–O and 2 Zn–O", "bonds_made": "2 In–O, 3 Ga–O and 4 Zn–O"}, "saddle": {"its_unstable_mode_moves_most": "O", "moving_O's_metals": "Ga at 1.95 Å (5 O), In at 2.15 Å (6 O), In at 2.18 Å (6 O)", "atoms_within_3.5_Å_of_the_moving_O_xyz": "O 0.00 0.00 0.00; Ga 0.88 1.14 -1.32; In -0.25 -2.14 -0.02; In -1.65 1.39 0.32; Ga 1.07 1.00 1.99; O -0.06 2.51 -0.42; O 1.98 -0.50 -1.62; O -0.80 0.88 2.33; O -2.29 -1.53 -0.32; Ga 2.76 -0.80 0.02; O 2.62 0.78 0.95; O 1.83 -2.30 0.61; O -0.10 1.13 -2.92; O -0.32 -2.29 2.31; O -0.22 -2.42 -2.24; Ga -0.93 -0.77 3.15", "imaginary_wavenumber_cm⁻¹": 84}, "end": {"it_is": "an oxide ion", "its_anions": [{"atom": "O", "its_metals_(and_how_many_O_each_has)": "Ga at 1.99 Å (5 O), Ga at 2.03 Å (5 O), In at 2.17 Å (6 O), In at 2.37 Å (6 O)", "Bader_charge_e": -1.33}]}, "end_over_the_start_eV": {"r²SCAN": 0.26, "HSE06": 0.41, "DD-PBE0": 0.49, "HISS": 0.92, "HSE06, relaxed": 0.37}, "barrier_eV": {"r²SCAN": 0.48, "HSE06": 0.52, "DD-PBE0": 0.55, "HSE06, relaxed": 0.53}, "barrier's_range_across_methods": {"eV": 0.29, "percent_of_their_mean": 51}, "zero-point_change_eV": -0.07, "rates": {"100 °C": {"prefactor_THz": 46.0, "log10_of_the_rate_per_second": {"r²SCAN": 7.1, "HSE06": 6.7, "DD-PBE0": 6.2, "HISS": 3.2, "HSE06, relaxed": 6.6}, "range_in_decades": 3.9}, "250 °C": {"prefactor_THz": 32.0, "log10_of_the_rate_per_second": {"r²SCAN": 8.8, "HSE06": 8.5, "DD-PBE0": 8.2, "HISS": 6.1, "HSE06, relaxed": 8.4}, "range_in_decades": 2.8}, "400 °C": {"prefactor_THz": 28.0, "log10_of_the_rate_per_second": {"r²SCAN": 9.8, "HSE06": 9.6, "DD-PBE0": 9.3, "HISS": 7.7, "HSE06, relaxed": 9.5}, "range_in_decades": 2.2}}, "notes": ["In HISS there is little or no barrier back, so the end wouldn't last."]}], "barriers_of_the_other_hops_that_were_found,_in_r²SCAN_at_the_lower_cutoff_eV": [0.88, 0.89, 1.0, 1.06], "notes": ["r²SCAN's search also met a minimum 0.22 eV under the start, with the defect 4.3 Å away and 8 of the atoms moved by over 0.5 Å."]}, {"charge": "0", "start": {"it_is": "a peroxide ion", "bonds": ["O–O at 1.512 Å"], "its_anions": [{"atom": "O", "its_metals_(and_how_many_O_each_has)": "Ga at 1.89 Å (4 O), Zn at 2.01 Å (5 O), Ga at 2.27 Å (6 O)", "Bader_charge_e": -0.76}, {"atom": "O", "its_metals_(and_how_many_O_each_has)": "Ga at 1.96 Å (6 O), Zn at 2.26 Å (5 O)", "Bader_charge_e": -0.67}]}, "other_charges'_lowest_forms,_with_electrons_at_the_conduction_edge": {"−1": {"away_Å": 5.2, "over_this_start,_with_that_move_but_no_barrier_eV": {"r²SCAN": -0.96, "HSE06": -1.03, "DD-PBE0": -1.48, "HISS": -1.75, "HSE06, relaxed": -1.05}}, "−2": {"away_Å": 5.0, "over_this_start,_with_that_move_but_no_barrier_eV": {"r²SCAN": -1.58, "HSE06": -1.97, "DD-PBE0": -2.82, "HISS": -3.14, "HSE06, relaxed": -2.02}}}, "search": "36 relaxations at neighbouring places, 9 NEBs and 13 saddles, some of which may be the same", "hops": [{"hop": "the O–O bond passes to another pair of O", "saddles_on_the_way": 1, "film's_change": {"furthest_move": "O by 1.42 Å", "move_over_0.5_Å": "1 O", "bonds_broken": "1 Ga–O", "bonds_made": "1 Ga–O"}, "saddle": {"its_unstable_mode_moves_most": "O", "bonds": ["O–O at 2.028 Å", "O–O at 1.987 Å"], "its_anions": [{"atom": "O", "its_metals_(and_how_many_O_each_has)": "Ga at 1.87 Å (4 O), Ga at 1.96 Å (6 O), Zn at 2.01 Å (5 O)", "Bader_charge_e": -1.09}, {"atom": "O", "its_metals_(and_how_many_O_each_has)": "Ga at 1.86 Å (4 O), Zn at 1.97 Å (4 O), In at 2.25 Å (5 O)", "Bader_charge_e": -1.04}, {"atom": "O", "its_metals_(and_how_many_O_each_has)": "Zn at 2.07 Å (5 O), Ga at 2.20 Å (6 O)", "Bader_charge_e": -0.62}], "moving_O's_metals": "Zn at 2.07 Å (5 O), Ga at 2.20 Å (6 O)", "atoms_within_3.5_Å_of_the_moving_O_xyz": "O 0.00 0.00 0.00; O 1.54 -1.26 -0.08; O -1.66 1.16 0.11; Zn -0.34 -0.21 2.03; Ga -0.49 1.64 -1.38; Ga 0.37 -2.70 -0.01; O -0.49 -2.27 1.50; O -1.31 0.38 -2.69; O 0.36 3.00 -0.12; O -0.03 1.75 2.48; Zn -1.99 -1.38 -1.88; Ga -3.11 0.07 0.59; O 2.77 0.88 1.41; O -0.69 -2.82 -1.49; Zn -1.32 2.77 1.26; O 0.96 2.04 -2.53; O -2.49 -0.36 2.33; O -3.02 -1.65 -0.13", "imaginary_wavenumber_cm⁻¹": 323}, "end": {"it_is": "a peroxide ion", "bonds": ["O–O at 1.518 Å"], "its_anions": [{"atom": "O", "its_metals_(and_how_many_O_each_has)": "Ga at 1.91 Å (4 O), Zn at 2.03 Å (4 O), In at 2.30 Å (5 O)", "Bader_charge_e": -0.81}, {"atom": "O", "its_metals_(and_how_many_O_each_has)": "Zn at 2.05 Å (5 O)", "Bader_charge_e": -0.62}]}, "end_over_the_start_eV": {"r²SCAN": 0.48, "HSE06": 0.55, "DD-PBE0": 0.57, "HISS": 0.66, "HSE06, relaxed": 0.54}, "barrier_eV": {"r²SCAN": 0.92, "HSE06": 1.36, "DD-PBE0": 1.44, "HISS": 1.74, "HSE06, relaxed": 1.35}, "barrier's_range_across_methods": {"eV": 0.82, "percent_of_their_mean": 60}, "zero-point_change_eV": -0.08, "rates": {"100 °C": {"prefactor_THz": 190.0, "log10_of_the_rate_per_second": {"r²SCAN": 1.8, "HSE06": -4.1, "DD-PBE0": -5.1, "HISS": -9.2, "HSE06, relaxed": -3.9}, "range_in_decades": 11.1}, "250 °C": {"prefactor_THz": 130.0, "log10_of_the_rate_per_second": {"r²SCAN": 5.2, "HSE06": 1.0, "DD-PBE0": 0.3, "HISS": -2.6, "HSE06, relaxed": 1.1}, "range_in_decades": 7.9}, "400 °C": {"prefactor_THz": 110.0, "log10_of_the_rate_per_second": {"r²SCAN": 7.2, "HSE06": 3.9, "DD-PBE0": 3.3, "HISS": 1.0, "HSE06, relaxed": 4.0}, "range_in_decades": 6.1}}}], "barriers_of_the_other_hops_that_were_found,_in_r²SCAN_at_the_lower_cutoff_eV": [1.09, 1.13, 1.42, 1.55, 1.86, 2.06], "notes": ["r²SCAN's search also met a minimum 0.46 eV under the start, with the defect 2.8 Å away and 2 of the atoms moved by over 0.5 Å.", "In r²SCAN, HSE06, DD-PBE0, HISS and relaxed HSE06, another charge's lowest form lies under the top of every hop that was found, so it may sooner change its charge in a film that has free electrons. Doing so in place may take more."]}], "note_on_the_runs": "A run of rough relaxations has up to four, with the time of all and the steps of the longest.", "run_times": ["rough r²SCAN relaxations of a search, in our DFT code, 15 runs (169 atoms): 270 to 1,155 s each on 4 vCPUs (AMD EPYC, Intel Xeon).", "rough r²SCAN bands, with their saddles and descents, in our DFT code, 30 runs (169 atoms): 350 to 4,905 s each on 4 vCPUs (AMD EPYC, Intel Xeon).", "r²SCAN saddle search and single point, in our DFT code, 3 runs (169 atoms): 384 to 912 s each on 8 vCPUs (Intel Xeon).", "single points in HSE06, DD-PBE0, HISS, with the search for lower states, in our DFT code, 6 runs (169 atoms): 39 to 65 s each on one H100.", "HSE06 saddle search and single point, in our DFT code, 3 runs (169 atoms): 33 to 47 s each on one H100.", "r²SCAN relaxation and single point, in our DFT code, 3 runs (169 atoms): 281 to 1,425 s each on 8 vCPUs (Intel Xeon).", "HSE06 relaxation and single point, in our DFT code, 3 runs (169 atoms): 23 to 29 s each on one H100.", "the whole cell's rough r²SCAN force constants, by finite differences, in our DFT code, 6 runs (169 atoms): 183 to 219 s each on one H100.", "single points in r²SCAN, HSE06, DD-PBE0, HISS, with the search for lower states, in our DFT code, 2 runs (169 atoms): 40 s each on one H100."]}